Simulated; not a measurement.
{"title": "Diffusion of He through Ta₂N, as an interstitial", "series": ["He in conducting nitrides, between the sites", "Light impurities in Ta₂N, between the sites"], "method": "Plane-wave PAW DFT in VASP 6.6.1, in a neutral periodic cell of the ideal crystal, of fixed size, with no spin–orbit coupling. The supercells have no spin, though PBEsol tested the guest's main structures for a moment. The learned potentials PET-MAD-S 1.6 and PET-OMAD-S 1.0 proposed structures and shaped the optimiser's steps, and give none of the values. r²SCAN relaxed them with quicker settings: a coarse 2×2×2 k-mesh, a smearing of 0.2 eV, a cutoff of 400 eV, and softer PAW datasets, some with fewer semicore shells. Those also gave the guest's force constants, by central differences with the host held still. Its final energies are single points at 500 eV, with the recommended or harder datasets, on a 5×5×5 mesh in the coarse mesh's density (Harris's energy), extrapolated from a smearing of 0.1 eV to none. For those each structure was given any symmetry that it had within 0.1 Å, and stretched to those datasets' lattice, which was relaxed at 800 eV. r²SCAN+rVV10, PBEsol and RPBE gave single points at those structures on the coarse mesh, stretched to each one's own lattice (for r²SCAN+rVV10 only to first order, by the pressure), and take r²SCAN's correction for the mesh and its force constants. Each relaxed its own gases and elements.", "search": "Between them the potentials found 18 forms and tried 113 paths. r²SCAN's runs on those that could matter numbered 22 for single points, 5 for relaxations and 10 for searches for saddles. Each new saddle that converged was followed down to its ends. Twenty random cases were searched again, harder and from another seed but with the same potentials. They gave no path that was over 0.02 eV (1%) lower. The guest may push out a host atom that stays near, but the crystal has no other defect. In a real film, grain boundaries are often much faster than the lattice.", "definitions": "A migration barrier is the highest saddle of the lowest path found on which the guest can travel without end in those directions, over its lowest form. Directions are on the conventional cell's three axes. The diffusivity is a lone interstitial's, from harmonic transition-state theory for each hop found, summed over the crystal's network of them. It counts only the guest's own vibrations, and leaves out the host's, tunnelling, recrossing, expansion, melting and changes of phase. The theory fails where a barrier is under a few kT, and an error of 0.1 eV is 0.75 decades at 400 °C. The activation energy and D₀ are those of the tangent to ln D against 1/kT. The permeability is the interstitials' steady flux times a film's thickness, with 1 bar of each named gas on one side and no guest on the other. It assumes a dilute solution, surfaces in equilibrium with the gases, and that no compound of the guest forms, so under a reactive gas it's only a coefficient, to be scaled down to the guest's real activity. A relaxation volume is the defect's swelling of the crystal at a fixed shape: the rise in the cell's pressure times its volume, over the bulk modulus for an even scaling of the perfect crystal. A free crystal's can differ much where the crystal is anisotropic or its atoms shift under pressure, and a small one even in sign. The strain energy is roughly what the even swelling would release, and hasn't been taken off.", "known_errors": "We found no sound measurement for this sort of guest and host, so these values are unchecked. In tests, a still finer mesh moved barriers by up to 0.04 eV (3%) in eight cases, harder datasets at 600 eV by up to 0.01 eV (1%) in six, and a self-consistent density by as much in five. The fine mesh's own correction can be 0.2 eV (about 10%), so the path that the coarse one chose may not be quite the lowest. The cell's size wasn't tested. Relaxation volumes come from the coarse mesh, and were up to 12% off for five interstitials, and probably about 20% for copper's vacancy, though one doubtful test gave 50%. A hop that seemed to lie well under the highest had only one single point, which can miss its top.", "host": {"name": "Ta₂N", "structure": "ε-Fe₂N type, a hexagonal metal with half its octahedral holes filled", "space_group": "P-31m (162)", "r²SCAN lattice constants, Å": [5.297, 5.297, 4.936], "r²SCAN bulk modulus, under a uniform stretch with no relaxation, GPa": 302, "supercell": "108 sites, about 12 Å or more from their images", "formation energy, eV per atom": {"r²SCAN": -1.01, "r²SCAN+rVV10": -1.06, "PBEsol": -1.05, "RPBE": -0.78}, "r²SCAN mean Bader charges, e": {"Ta": 0.9, "N": -1.81}}, "traps": "In r²SCAN, the N vacancy binds this guest by 1.16 eV. In r²SCAN, the Ta vacancy binds this guest by 3.70 eV. With vacancies in equilibrium, r²SCAN has at most about 10^-9 of the guests as interstitials at 400 °C. So a measured diffusivity would be that much lower, unless the guest moves faster with vacancies, which wasn't calculated. Such traps lower the effective diffusivity, but not the steady permeation by interstitials.", "values": {"migration barrier within the (0 0 1) plane, eV": {"static": {"r²SCAN": 0.36, "r²SCAN+rVV10": 0.36, "PBEsol": 0.25, "RPBE": 0.24}, "with zero-point energies": {"r²SCAN": 0.32, "r²SCAN+rVV10": 0.32, "PBEsol": 0.22, "RPBE": 0.2}}, "migration barrier in all three dimensions, eV": {"static": {"r²SCAN": 0.62, "r²SCAN+rVV10": 0.64, "PBEsol": 0.68, "RPBE": 0.57}, "with zero-point energies": {"r²SCAN": 0.6, "r²SCAN+rVV10": 0.63, "PBEsol": 0.66, "RPBE": 0.56}}, "agreement": "r²SCAN, r²SCAN+rVV10, PBEsol and RPBE put the lowest static barrier from 0.24 to 0.36 eV, a spread of 33% of r²SCAN's value.", "diffusivity in the fastest direction": {"direction, in r²SCAN at 400 °C": "within the (0 0 1) plane", "log₁₀ D, with D in m²/s": {"100 °C": {"r²SCAN": -10.2, "r²SCAN+rVV10": -10.3, "PBEsol": -9.7, "RPBE": -9.3}, "400 °C": {"r²SCAN": -8.5, "r²SCAN+rVV10": -8.6, "PBEsol": -8.3, "RPBE": -8.1}, "800 °C": {"r²SCAN": -7.8, "r²SCAN+rVV10": -7.9, "PBEsol": -7.7, "RPBE": -7.6}}, "activation energy at 400 °C, eV": {"r²SCAN": 0.26, "r²SCAN+rVV10": 0.27, "PBEsol": 0.22, "RPBE": 0.19}, "log₁₀ D₀ at 400 °C, with D₀ in m²/s": {"r²SCAN": -6.6, "r²SCAN+rVV10": -6.6, "PBEsol": -6.7, "RPBE": -6.7}}, "diffusivity in the slowest direction": {"direction, in r²SCAN at 400 °C": "along [0 0 1]", "log₁₀ D, with D in m²/s": {"100 °C": {"r²SCAN": -14.6, "r²SCAN+rVV10": -14.9, "PBEsol": -15.5, "RPBE": -14.1}, "400 °C": {"r²SCAN": -11.0, "r²SCAN+rVV10": -11.1, "PBEsol": -11.5, "RPBE": -10.8}, "800 °C": {"r²SCAN": -9.3, "r²SCAN+rVV10": -9.4, "PBEsol": -9.7, "RPBE": -9.2}}, "activation energy at 400 °C, eV": {"r²SCAN": 0.6, "r²SCAN+rVV10": 0.62, "PBEsol": 0.66, "RPBE": 0.56}, "log₁₀ D₀ at 400 °C, with D₀ in m²/s": {"r²SCAN": -6.5, "r²SCAN+rVV10": -6.5, "PBEsol": -6.6, "RPBE": -6.6}}, "log₁₀ of the permeability in the fastest direction, in atoms m⁻¹ s⁻¹": {"under He": {"100 °C": {"r²SCAN": -52.5, "r²SCAN+rVV10": -52.2, "PBEsol": -49.9, "RPBE": -53.6}, "400 °C": {"r²SCAN": -21.8, "r²SCAN+rVV10": -21.8, "PBEsol": -20.6, "RPBE": -22.6}, "800 °C": {"r²SCAN": -7.7, "r²SCAN+rVV10": -7.7, "PBEsol": -6.9, "RPBE": -8.2}}}}, "the lowest form, in r²SCAN": {"form": "The guest lies 1.74 Å from the nearest site, which is one of Ta.", "guest's nearest atoms' distances, Å": {"Ta": [1.94, 1.94, 2.1], "N": [2.21, 2.31, 2.31]}, "guest's Bader charge, e": -0.14, "guest's Bader volume, Å³": 3.7, "quanta of the guest's vibrations, meV": [57, 71, 76], "relaxation volume, Å³": 4.2, "strain energy of the fixed cell, eV": 0.01, "atoms around the guest (x y z from it, Å)": "Ta 1.45 -0.88 -0.93; Ta -1.49 0.82 -0.93; Ta 0.49 0.85 1.85; N -0.44 -0.77 -2.03; N 2.15 0.75 0.41; N -0.43 2.23 0.41; Ta -1.33 -2.30 -0.83; Ta 1.34 2.32 -0.81; Ta 0.46 -2.30 1.70; Ta -2.22 -0.75 1.70; N -0.43 -0.75 2.92; N -3.12 0.77 0.44; N 2.23 -2.32 0.44; Ta 0.44 0.76 -3.25"}, "the highest saddle for travel within the (0 0 1) plane, in r²SCAN": {"on a hop in which": "the guest moves 1.2 Å", "form": "The guest lies 1.67 Å from the nearest site, which is one of Ta.", "guest's nearest atoms' distances, Å": {"Ta": [1.82, 2.15, 2.23], "N": [2.22]}, "guest's Bader charge, e": -0.2, "guest's Bader volume, Å³": 3.8, "quanta of the guest's vibrations across the path, meV": [44, 87], "relaxation volume, Å³": 4.5, "strain energy of the fixed cell, eV": 0.01, "atoms around the guest (x y z from it, Å)": "Ta 1.49 -0.25 1.02; Ta -1.33 1.39 0.96; N -0.40 -0.21 2.17; Ta 0.47 1.44 -1.64; Ta 0.53 -1.76 -1.56; Ta -1.34 -1.76 0.98; Ta -2.18 -0.24 -1.54; N -0.39 -0.20 -2.76; N 2.26 -1.75 -0.30; N -0.40 2.85 -0.29; Ta 1.39 2.83 0.90; N 2.27 1.34 2.20; Ta 3.13 -0.19 -1.49"}, "the highest saddle for travel in all three dimensions, in r²SCAN": {"on a hop in which": "the guest moves 1.9 Å", "form": "The guest lies 1.72 Å from the nearest site, which is one of Ta.", "guest's nearest atoms' distances, Å": {"Ta": [1.95, 1.95, 2.14, 2.51], "N": [2.07, 2.12, 2.12]}, "guest's Bader charge, e": -0.15, "guest's Bader volume, Å³": 3.7, "quanta of the guest's vibrations across the path, meV": [80, 102], "relaxation volume, Å³": 5.9, "strain energy of the fixed cell, eV": 0.02, "atoms around the guest (x y z from it, Å)": "Ta 1.06 1.62 -0.14; Ta -1.94 -0.11 -0.14; N -0.81 1.40 -1.29; N 1.77 -0.08 1.16; N -0.82 -1.57 1.16; Ta 1.07 -1.85 0.06; Ta 0.07 -0.13 2.51; Ta 0.02 -0.03 -2.62; Ta -1.70 2.94 -0.07"}, "path": {"about": "These hops can be repeated without end, with any steps between forms that differ by under 0.35 Å, which are taken to have no barrier and aren't listed. Energies here are r²SCAN's with the quicker settings, which can be 0.1 eV or more off, over form A, which is the lowest. A form with no energy wasn't fully relaxed in DFT, and its shape may be a learned potential's. A is in none of these hops, so the barrier includes their forms' height over it, and reaching them from A may cost more.", "forms": {"A": {"energy, eV": 0.0, "form": "The guest lies 1.74 Å from the nearest site, which is one of Ta.", "guest's nearest atoms' distances, Å": {"Ta": [1.94, 1.94, 2.1], "N": [2.21, 2.31, 2.31]}}, "B": {"energy, eV": 0.13, "form": "The guest lies 1.72 Å from the nearest site, which is one of Ta.", "guest's nearest atoms' distances, Å": {"Ta": [1.87, 1.87, 2.4, 2.4], "N": [2.35]}}, "C": {"energy, eV": 0.25, "form": "The guest lies 1.44 Å from the nearest site, which is one of Ta.", "guest's nearest atoms' distances, Å": {"Ta": [1.85, 2.15, 2.23, 2.23], "N": [2.23, 2.36, 2.36]}}}, "hops": [{"from": "B", "to": "C", "in which": "the guest moves 1.37 Å", "top, eV": 0.28}, {"from": "C", "to": "B", "in which": "the guest moves 1.37 Å", "top, eV": 0.28}, {"from": "B", "to": "B", "in which": "the guest moves 1.2 Å", "top, eV": 0.37}]}, "run_times": ["a perfect crystal, relaxed in r²SCAN in VASP, 3 runs (1 to 9 atoms): 60 to 1,404 s each on 32 vCPUs (AMD EPYC, Intel Xeon).", "a perfect crystal, relaxed in PBEsol in VASP, 2 runs (1 to 9 atoms): 65 to 1,198 s each on 32 vCPUs (Intel Xeon).", "a perfect crystal, relaxed in RPBE in VASP, 2 runs (1 to 9 atoms): 53 to 1,016 s each on 32 vCPUs (AMD EPYC, Intel Xeon).", "a perfect crystal, relaxed in r²SCAN+rVV10 in VASP, 2 runs (1 to 9 atoms): 73 to 1,318 s each on 32 vCPUs (AMD EPYC).", "a reference gas, relaxed in r²SCAN in VASP, with its vibrations, 2 runs (1 to 2 atoms): 48 to 351 s each on 16 vCPUs (AMD EPYC).", "a reference gas, relaxed in PBEsol in VASP, with its vibrations, 2 runs (1 to 2 atoms): 33 to 131 s each on 16 vCPUs (AMD EPYC).", "a reference gas, relaxed in RPBE in VASP, with its vibrations, 2 runs (1 to 2 atoms): 43 to 185 s each on 16 vCPUs (AMD EPYC).", "a reference gas, relaxed in r²SCAN+rVV10 in VASP, with its vibrations, 2 runs (1 to 2 atoms): 65 to 1,448 s each on 16 vCPUs (AMD EPYC).", "single points in r²SCAN and r²SCAN+rVV10 in VASP, with Bader charges by critic2, and r²SCAN's levels on the fine mesh, 8 runs (108 to 109 atoms): 2,813 to 7,018 s each on 32 vCPUs (AMD EPYC, Intel Xeon).", "a PBEsol single point in VASP, on the coarse mesh, 8 runs (108 to 109 atoms): 508 to 1,016 s each on 16 vCPUs (AMD EPYC, Intel Xeon).", "a RPBE single point in VASP, on the coarse mesh, 8 runs (108 to 109 atoms): 614 to 1,521 s each on 16 vCPUs (AMD EPYC, Intel Xeon).", "a search for forms and paths with the learned potential PET-MAD-S 1.6, which only proposes structures (109 atoms): 965 s on 8 vCPUs (AMD EPYC).", "a search for forms and paths with the learned potential PET-OMAD-S 1.0, which only proposes structures (109 atoms): 1,278 s on 8 vCPUs (AMD EPYC).", "the choice of the next runs, with any further paths from the learned potential PET-MAD-S 1.6, 9 runs: 2 to 708 s each on 4 vCPUs (AMD EPYC, Intel Xeon).", "a r²SCAN single point in VASP, to screen a proposed structure, 22 runs (109 atoms): 452 to 1,571 s each on 16 vCPUs (AMD EPYC, Intel Xeon).", "a r²SCAN relaxation in VASP, with the guest's force constants, 5 runs (109 atoms): 1,500 to 2,987 s each on 32 vCPUs (AMD EPYC, Intel Xeon).", "a r²SCAN search for a saddle in VASP, with the guest's force constants and a descent to its ends, 9 runs (109 atoms): 1,054 to 4,780 s each on 32 vCPUs (AMD EPYC, Intel Xeon).", "a r²SCAN search for a saddle in VASP, from an elastic band, with the guest's force constants and a descent to its ends (109 atoms): 19,624 s on 32 vCPUs (Intel Xeon).", "PBEsol single points in VASP, with and without spin, 2 runs (109 atoms): 2,168 to 2,242 s each on 16 vCPUs (AMD EPYC)."]}